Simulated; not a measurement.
{"material": "P-3m1 MgCl₂(0001) on F-43m ZnS(110)", "family": "junctions of semiconductors and insulators", "design": {"substrate": "ZnS", "film": "MgCl2", "fit": 1}, "method": "One abrupt interface between two stoichiometric slabs in vacuum, at 0 K, with the film strained to the substrate. Indices are on the axes of each space group's standard setting. Each crystal was relaxed beforehand in r²SCAN+rVV10 in VASP. The learned potential PET-MAD ranked its faces and endings, and with D3 chose the arrangement, and but for magnetic metals and some other magnets set the film's thinning and inner displacements and each slab's far face, which DFT holds as they are. r²SCAN+rVV10 in our DFT code (PAW, 480 eV, dipole correction) relaxed up to 6 Å on each side of the interface, and the same atoms of each slab alone, for up to three pairs of endings. The values are those of the pair with the highest work of separation less the cost of its two cuts, which is the potential's less what the bare slabs gain in DFT. Band edges are those of the unstrained bulk crystals in HSE06, plus any spin–orbit shift from r²SCAN in VASP, lined up by the atoms' potentials in each slab's middle, and followed to the interface along any field there.", "check_against_measurements": {"summary": "The valence offsets were compared with published measurements on 103 pairs, whatever face was measured, and the conduction offsets on 40, many of them derived from measured gaps. They were 0.91 and 0.93 eV off (root mean square). Half of the valence offsets were within 0.38 eV, but 19 missed by over 1 eV, and the worst by 3.9 eV. Sorted afterwards, those with a face that is said to be made neutral by a partly filled plane, or with a warning of a field, did no better than predicting no change, and those with a gap of over 6 eV were about 1.2 eV off. The work and the dipole are unchecked. About a fifth of the library was added after this comparison: most of its magnets, ordered alloys and semimetals, every crystal of over 24 atoms, and those with Pr, Nd or a noble gas.", "properties": {"valence offset": {"bar": "missed, with a mean error in a change of 0.92 eV, against a bar of 0.35 and 1.76 for predicting no change", "least_change_taken_as_resolved": "0.95 eV"}, "conduction offset": {"bar": "missed, with a mean error in a change of 0.70 eV, against a bar of 0.35 and 1.42 for predicting no change", "least_change_taken_as_resolved": "0.95 eV"}}}, "known_limit": "Our DFT code often warns that a k-mesh, which is shifted off Γ, lacks the crystal's symmetry. For 107 bulk crystals with that warning, the HSE06 gaps were within 0.1 eV of VASP's. Its effect on the slabs is untested.", "warnings": ["Nothing tests how far the two crystals would react in time, or whether this interface could be grown. Other faces, endings or oxygen contents can give very different values."], "substrate": {"formula": "ZnS", "space_group": "F-43m", "lattice_lengths_A": [5.37, 5.37, 5.37], "face": "(110)", "cells_in_the_ending": 1, "outer_planes_before_relaxing": "ZnS, ZnS at 1.9 Å", "on_the_relaxed_bare_face": "each element's outermost atom lies at a depth of 0.0 Å for S and 0.6 Å for Zn", "hse06_gap_eV": 3.4, "r2scan_rvv10_gap_without_spin_orbit_coupling_eV": 2.7, "spin_orbit_coupling_included": true, "bare_ionisation_energy_eV": 6.79, "bare_electron_affinity_eV": 3.39}, "film": {"formula": "MgCl2", "space_group": "P-3m1", "lattice_lengths_A": [3.615, 3.615, 5.845], "face": "(0001)", "cells_in_the_ending": 1, "outer_planes_before_relaxing": "Cl, Mg at 1.4 Å, Cl at 2.7 Å", "on_the_relaxed_bare_face": "each element's outermost atom lies at a depth of 0.0 Å for Cl and 1.4 Å for Mg", "note": "The lattice lengths are the unstrained crystal's, and the bare levels the strained film's.", "hse06_gap_eV": 7.0, "r2scan_rvv10_gap_without_spin_orbit_coupling_eV": 6.38, "spin_orbit_coupling_included": false, "bare_ionisation_energy_eV": 8.92, "bare_electron_affinity_eV": 1.92}, "fit": "11 cells of MgCl₂(0001) on 6 of ZnS(110), with [5-4-10] along [1-1-1], in 122.4 Å² and 252 atoms; the film is strained by +2.4% and −4.0% in the plane and +0.6% along its normal", "values": {"valence_offset_eV": -2.19, "conduction_offset_eV": 1.41, "work_of_separation_J_per_m2": 0.16, "shortest_distance_across_A": 3.37, "interface_dipole_eV": -0.06, "alignment": "straddling (type I), with the lower conduction edge in ZnS and the higher valence edge in ZnS"}, "standard_errors": {}, "definitions": {"valence_offset_eV": "The film's valence edge less the substrate's.", "conduction_offset_eV": "The film's conduction edge less the substrate's.", "work_of_separation_J_per_m2": "The energy to part the interface into two relaxed slabs, with the film still strained.", "shortest_distance_across_A": "The shortest distance between an atom of the substrate and one of the film.", "interface_dipole_eV": "How far joining raises the film's levels against the substrate's, from where a common vacuum level puts them."}, "search": ["the learned potential PET-MAD, with D3's dispersion, relaxed 32 placings, and has a work of separation of 0.19 J/m² for this one", "ZnS ends, before relaxing and in one cell of its face, in ZnS, ZnS at 1.9 Å", "MgCl₂ ends, before relaxing and in one cell of its face, in Cl, Mg at 1.4 Å, Cl at 2.7 Å"], "other_endings": [], "bonding": "shortest distance across 3.37 Å (Cl–S, the film's atom first); contacts within 1.17 times their covalent radii and 0.7 Å of both atoms' shortest: none", "structure": {"cell_A": [[7.595, 5.37, 0.0], [-7.595, 10.741, 0.0], [0.0, 0.0, 56.0]], "symbols": "Zn S Zn S Zn S Zn S Zn S Zn S Zn S Zn S Zn S Zn S Zn S Zn S Zn S Zn S Zn S Zn S Zn S Zn S Zn S Zn S Zn S Zn S Zn S Zn S Zn S Zn S Zn S Zn S Zn S Zn S Zn S Zn S Zn S Zn S Zn S Zn S Zn S Zn S Zn S Zn S Zn S Zn S Zn S Zn S Zn S Zn S Zn S Zn S Zn S Zn S Zn S Zn S Zn S Zn S Zn S Zn S Zn S Zn S Zn S Zn S Cl Mg Cl Cl Mg Cl Cl Mg Cl Cl Mg Cl Cl Mg Cl Cl Mg Cl Cl Mg Cl Cl Mg Cl Cl Mg Cl Cl Mg Cl Cl Mg Cl Cl Mg Cl Cl Mg Cl Cl Mg Cl Cl Mg Cl Cl Mg Cl Cl Mg Cl Cl Mg Cl Cl Mg Cl Cl Mg Cl Cl Mg Cl Cl Mg Cl Cl Mg Cl Cl Mg Cl Cl Mg Cl Cl Mg Cl Cl Mg Cl Cl Mg Cl Cl Mg Cl Cl Mg Cl Cl Mg Cl Cl Mg Cl Cl Mg Cl Cl Mg Cl Cl Mg Cl Cl Mg Cl Cl Mg Cl Cl Mg Cl Cl Mg Cl Cl Mg Cl Cl Mg Cl Cl Mg Cl Cl Mg Cl Cl Mg Cl", "substrate_atoms": 120, "positions_from_the_learned_potential_A": [[-1.9, 8.44, 8.14], [-0.0, 9.49, 7.58], [3.8, 10.74, 9.52], [-1.9, 6.71, 9.62], [-1.9, 8.07, 11.52], [-3.8, 9.42, 11.47], [-0.0, 10.74, 13.39], [-1.9, 6.71, 13.39], [-1.9, 8.06, 15.29], [-0.0, 9.4, 15.29], [3.8, 10.74, 17.19], [-1.9, 6.71, 17.19], [-1.9, 8.06, 19.09], [-3.8, 9.4, 19.09], [-3.8, 5.38, 20.97], [-1.9, 6.73, 21.01], [-1.9, 8.04, 22.98], [-3.79, 9.39, 22.87], [-3.79, 5.73, 24.38], [-1.9, 6.8, 24.92], [-1.9, 13.81, 8.14], [-0.0, 14.86, 7.58], [-3.8, 10.74, 9.52], [-1.9, 12.08, 9.62], [-1.9, 13.44, 11.52], [3.8, 4.05, 11.47], [-0.0, 16.11, 13.39], [-1.9, 12.08, 13.39], [-1.9, 13.43, 15.29], [-0.0, 14.77, 15.29], [-3.8, 10.74, 17.19], [-1.9, 12.08, 17.19], [-1.9, 13.43, 19.09], [3.8, 4.03, 19.09], [-3.8, 10.75, 20.97], [-1.9, 12.1, 21.01], [-1.9, 13.41, 22.97], [3.79, 4.02, 22.87], [-3.79, 11.1, 24.37], [-1.9, 12.17, 24.91], [1.9, 3.07, 8.14], [3.8, 4.12, 7.58], [0.0, 16.11, 9.52], [-5.7, 12.08, 9.62], [1.9, 2.7, 11.52], [0.0, 4.05, 11.47], [3.8, 5.37, 13.39], [-5.7, 12.08, 13.39], [1.9, 2.69, 15.29], [3.8, 4.03, 15.29], [0.0, 0.0, 17.19], [1.9, 1.34, 17.19], [1.9, 2.69, 19.09], [0.0, 4.03, 19.09], [0.0, 0.01, 20.97], [1.9, 1.36, 21.0], [1.9, 2.67, 22.97], [0.0, 4.02, 22.87], [-0.01, 0.36, 24.36], [1.89, 1.41, 24.89], [1.9, 8.44, 8.14], [3.8, 9.49, 7.58], [0.0, 5.37, 9.52], [1.9, 6.71, 9.62], [1.9, 8.07, 11.52], [0.0, 9.42, 11.47], [3.8, 10.74, 13.39], [1.9, 6.71, 13.39], [1.9, 8.06, 15.29], [3.8, 9.4, 15.29], [-0.0, 5.37, 17.19], [1.9, 6.71, 17.19], [1.9, 8.06, 19.09], [-0.0, 9.4, 19.09], [0.0, 5.38, 20.97], [1.9, 6.73, 21.0], [1.89, 8.05, 22.97], [-0.0, 9.4, 22.88], [-0.0, 5.73, 24.37], [1.89, 6.81, 24.9], [-5.7, 8.44, 8.14], [-3.8, 9.49, 7.58], [0.0, 10.74, 9.52], [1.9, 12.08, 9.62], [-5.7, 8.07, 11.52], [0.0, 14.79, 11.47], [-3.8, 10.74, 13.39], [1.9, 12.08, 13.39], [1.9, 13.43, 15.29], [-3.8, 9.4, 15.29], [-0.0, 10.74, 17.19], [1.9, 12.08, 17.19], [1.9, 13.43, 19.09], [0.0, 14.77, 19.09], [-0.0, 10.75, 20.97], [1.9, 12.1, 21.0], [1.9, 13.42, 22.97], [-0.0, 14.76, 22.86], [0.01, 11.11, 24.38], [1.91, 12.18, 24.9], [-1.9, 3.07, 8.14], [-0.0, 4.12, 7.58], [3.8, 5.37, 9.52], [5.7, 6.71, 9.62], [-1.9, 2.7, 11.52], [3.8, 9.42, 11.47], [-0.0, 5.37, 13.39], [5.7, 6.71, 13.39], [5.7, 8.06, 15.29], [-0.0, 4.03, 15.29], [3.8, 5.37, 17.19], [5.7, 6.71, 17.19], [5.7, 8.06, 19.09], [3.8, 9.4, 19.09], [3.79, 5.38, 20.97], [5.7, 6.73, 21.0], [5.69, 8.05, 22.95], [3.79, 9.4, 22.87], [3.78, 5.74, 24.36], [5.68, 6.8, 24.87], [-3.33, 12.78, 48.42], [3.56, 3.98, 47.04], [2.17, 2.51, 45.66], [-3.43, 12.73, 42.6], [3.46, 3.94, 41.22], [2.08, 2.47, 39.84], [-3.43, 12.73, 36.71], [3.46, 3.94, 35.34], [2.08, 2.47, 33.96], [-3.51, 12.66, 30.9], [3.37, 3.88, 29.57], [1.98, 2.43, 28.19], [-4.02, 9.36, 48.42], [-4.72, 11.3, 47.04], [-6.12, 9.83, 45.66], [-4.12, 9.31, 42.6], [-4.82, 11.26, 41.22], [-6.21, 9.79, 39.84], [-4.12, 9.31, 36.71], [-4.82, 11.26, 35.34], [-6.21, 9.79, 33.96], [-4.22, 9.24, 30.86], [-4.93, 11.2, 29.53], [-6.33, 9.74, 28.11], [0.12, 13.75, 48.42], [-0.58, 15.7, 47.04], [-1.98, 14.23, 45.66], [0.02, 13.71, 42.6], [6.92, 4.91, 41.22], [-2.07, 14.19, 39.84], [0.02, 13.71, 36.71], [6.92, 4.91, 35.34], [-2.07, 14.19, 33.96], [-0.06, 13.63, 30.88], [6.81, 4.85, 29.56], [-2.18, 14.15, 28.14], [-1.26, 6.92, 48.42], [-1.96, 8.86, 47.04], [-3.36, 7.39, 45.66], [-1.36, 6.87, 42.6], [-2.06, 8.82, 41.22], [-3.45, 7.35, 39.84], [-1.36, 6.87, 36.71], [-2.06, 8.82, 35.34], [-3.45, 7.35, 33.96], [-1.45, 6.82, 30.83], [-2.17, 8.76, 29.47], [-3.57, 7.29, 28.09], [2.88, 11.31, 48.42], [-5.41, 7.89, 47.04], [0.79, 11.79, 45.66], [2.78, 11.27, 42.6], [-5.51, 7.84, 41.22], [0.69, 11.74, 39.84], [2.78, 11.27, 36.71], [-5.51, 7.84, 35.34], [0.69, 11.74, 33.96], [2.69, 11.2, 30.84], [1.98, 13.16, 29.48], [0.56, 11.68, 28.1], [-0.57, 10.34, 48.42], [-1.27, 12.28, 47.04], [-2.67, 10.81, 45.66], [-0.67, 10.29, 42.6], [-1.37, 12.24, 41.22], [-2.76, 10.77, 39.84], [-0.67, 10.29, 36.71], [-1.37, 12.24, 35.34], [-2.76, 10.77, 33.96], [-0.77, 10.22, 30.85], [-1.48, 12.18, 29.5], [-2.89, 10.71, 28.1], [1.5, 4.48, 48.42], [0.8, 6.42, 47.04], [-0.59, 4.95, 45.66], [1.4, 4.43, 42.6], [0.7, 6.38, 41.22], [-0.69, 4.91, 39.84], [1.4, 4.43, 36.71], [0.7, 6.38, 35.34], [-0.69, 4.91, 33.96], [1.3, 4.41, 30.91], [0.61, 6.33, 29.47], [-0.76, 4.82, 28.09], [-1.95, 3.5, 48.42], [-2.65, 5.44, 47.04], [3.55, 9.34, 45.66], [-2.05, 3.46, 42.6], [-2.75, 5.4, 41.22], [3.46, 9.3, 39.84], [-2.05, 3.46, 36.71], [-2.75, 5.4, 35.34], [3.46, 9.3, 33.96], [-2.16, 3.43, 30.88], [-2.85, 5.35, 29.46], [3.36, 9.23, 28.07], [2.19, 7.9, 48.42], [1.49, 9.84, 47.04], [0.1, 8.37, 45.66], [2.09, 7.85, 42.6], [1.39, 9.8, 41.22], [0.0, 8.33, 39.84], [2.09, 7.85, 36.71], [1.39, 9.8, 35.34], [0.0, 8.33, 33.96], [1.99, 7.81, 30.85], [1.29, 9.74, 29.47], [-0.1, 8.27, 28.07], [0.81, 1.06, 48.42], [0.11, 3.0, 47.04], [6.31, 6.9, 45.66], [0.71, 1.01, 42.6], [0.01, 2.96, 41.22], [6.22, 6.86, 39.84], [0.71, 1.01, 36.71], [0.01, 2.96, 35.34], [6.22, 6.86, 33.96], [0.63, 0.95, 30.93], [-0.08, 2.91, 29.57], [6.14, 6.8, 28.2], [4.95, 5.45, 48.42], [4.25, 7.4, 47.04], [2.86, 5.93, 45.66], [4.85, 5.41, 42.6], [4.15, 7.36, 41.22], [2.77, 5.89, 39.84], [4.85, 5.41, 36.71], [4.15, 7.36, 35.34], [2.77, 5.89, 33.96], [4.76, 5.36, 30.93], [4.07, 7.3, 29.52], [2.7, 5.8, 28.14]], "relaxed_positions_A": [[-1.9, 8.44, 8.14], [-0.0, 9.49, 7.58], [3.8, 10.74, 9.52], [-1.9, 6.71, 9.62], [-1.9, 8.07, 11.52], [-3.8, 9.42, 11.47], [0.0, 10.74, 13.39], [-1.9, 6.71, 13.39], [-1.9, 8.06, 15.29], [0.0, 9.4, 15.29], [3.8, 10.74, 17.19], [-1.9, 6.71, 17.19], [-1.9, 8.06, 19.09], [-3.8, 9.4, 19.09], [-3.8, 5.39, 20.96], [-1.9, 6.73, 21.01], [-1.9, 8.05, 22.97], [-3.79, 9.39, 22.87], [-3.79, 5.73, 24.37], [-1.9, 6.8, 24.92], [-1.9, 13.81, 8.14], [-0.0, 14.86, 7.58], [-3.8, 10.74, 9.52], [-1.9, 12.08, 9.62], [-1.9, 13.44, 11.52], [3.8, 4.05, 11.47], [0.0, 16.11, 13.39], [-1.9, 12.08, 13.39], [-1.9, 13.43, 15.29], [0.0, 14.77, 15.29], [-3.8, 10.74, 17.19], [-1.9, 12.08, 17.19], [-1.9, 13.43, 19.09], [3.8, 4.03, 19.09], [-3.8, 10.75, 20.97], [-1.9, 12.1, 21.01], [-1.9, 13.42, 22.97], [3.79, 4.02, 22.87], [-3.79, 11.1, 24.38], [-1.89, 12.18, 24.92], [1.9, 3.07, 8.14], [3.8, 4.12, 7.58], [0.0, 16.11, 9.52], [-5.7, 12.08, 9.62], [1.9, 2.7, 11.52], [0.0, 4.05, 11.47], [3.8, 5.37, 13.39], [-5.7, 12.08, 13.39], [1.9, 2.69, 15.29], [3.8, 4.03, 15.29], [0.0, 0.0, 17.19], [1.9, 1.34, 17.19], [1.9, 2.69, 19.09], [0.0, 4.03, 19.09], [0.0, 0.01, 20.97], [1.9, 1.36, 21.0], [1.9, 2.67, 22.96], [-0.0, 4.02, 22.87], [-0.01, 0.35, 24.36], [1.89, 1.41, 24.9], [1.9, 8.44, 8.14], [3.8, 9.49, 7.58], [0.0, 5.37, 9.52], [1.9, 6.71, 9.62], [1.9, 8.07, 11.52], [0.0, 9.42, 11.47], [3.8, 10.74, 13.39], [1.9, 6.71, 13.39], [1.9, 8.06, 15.29], [3.8, 9.4, 15.29], [0.0, 5.37, 17.19], [1.9, 6.71, 17.19], [1.9, 8.06, 19.09], [0.0, 9.4, 19.09], [0.0, 5.38, 20.97], [1.9, 6.73, 21.01], [1.89, 8.05, 22.96], [-0.0, 9.4, 22.88], [-0.0, 5.73, 24.37], [1.89, 6.82, 24.91], [-5.7, 8.44, 8.14], [-3.8, 9.49, 7.58], [0.0, 10.74, 9.52], [1.9, 12.08, 9.62], [-5.7, 8.07, 11.52], [0.0, 14.79, 11.47], [-3.8, 10.74, 13.39], [1.9, 12.08, 13.39], [1.9, 13.43, 15.29], [-3.8, 9.4, 15.29], [0.0, 10.74, 17.19], [1.9, 12.08, 17.19], [1.9, 13.43, 19.09], [0.0, 14.77, 19.09], [-0.0, 10.75, 20.97], [1.9, 12.1, 21.0], [1.9, 13.42, 22.96], [-0.0, 14.76, 22.87], [0.01, 11.11, 24.38], [1.91, 12.18, 24.91], [-1.9, 3.07, 8.14], [-0.0, 4.12, 7.58], [3.8, 5.37, 9.52], [5.7, 6.71, 9.62], [-1.9, 2.7, 11.52], [3.8, 9.42, 11.47], [0.0, 5.37, 13.39], [5.7, 6.71, 13.39], [5.7, 8.06, 15.29], [0.0, 4.03, 15.29], [3.8, 5.37, 17.19], [5.7, 6.71, 17.19], [5.7, 8.06, 19.09], [3.8, 9.4, 19.09], [3.79, 5.38, 20.97], [5.7, 6.73, 21.0], [5.69, 8.05, 22.94], [3.79, 9.4, 22.87], [3.78, 5.74, 24.36], [5.68, 6.8, 24.88], [-3.32, 12.77, 48.46], [3.57, 3.97, 47.07], [2.18, 2.5, 45.7], [-3.42, 12.72, 42.63], [3.47, 3.93, 41.25], [2.08, 2.46, 39.87], [-3.42, 12.72, 36.75], [3.47, 3.93, 35.37], [2.08, 2.46, 33.99], [-3.51, 12.66, 30.92], [3.37, 3.88, 29.58], [1.98, 2.43, 28.21], [-4.01, 9.35, 48.46], [-4.72, 11.29, 47.07], [-6.11, 9.82, 45.7], [-4.11, 9.31, 42.63], [-4.81, 11.25, 41.25], [-6.2, 9.78, 39.87], [-4.11, 9.31, 36.75], [-4.81, 11.25, 35.37], [-6.2, 9.78, 33.99], [-4.22, 9.24, 30.88], [-4.93, 11.2, 29.53], [-6.33, 9.75, 28.12], [0.13, 13.75, 48.46], [-0.57, 15.69, 47.07], [-1.97, 14.22, 45.7], [0.03, 13.7, 42.63], [6.92, 4.91, 41.25], [-2.06, 14.18, 39.87], [0.03, 13.7, 36.75], [6.92, 4.91, 35.37], [-2.06, 14.18, 33.99], [-0.07, 13.63, 30.89], [6.82, 4.85, 29.56], [-2.18, 14.15, 28.16], [-1.25, 6.91, 48.46], [-1.95, 8.85, 47.07], [-3.35, 7.38, 45.7], [-1.35, 6.86, 42.63], [-2.05, 8.81, 41.25], [-3.44, 7.34, 39.87], [-1.35, 6.86, 36.75], [-2.05, 8.81, 35.37], [-3.44, 7.34, 33.99], [-1.46, 6.82, 30.84], [-2.16, 8.76, 29.47], [-3.57, 7.3, 28.1], [2.89, 11.3, 48.46], [-5.41, 7.88, 47.07], [0.79, 11.78, 45.7], [2.79, 11.26, 42.63], [-5.5, 7.84, 41.25], [0.7, 11.74, 39.87], [2.79, 11.26, 36.75], [-5.5, 7.84, 35.37], [0.7, 11.74, 33.99], [2.68, 11.2, 30.85], [1.98, 13.16, 29.48], [0.56, 11.68, 28.11], [-0.56, 10.33, 48.46], [-1.26, 12.27, 47.07], [-2.66, 10.8, 45.7], [-0.66, 10.28, 42.63], [-1.36, 12.23, 41.25], [-2.75, 10.76, 39.87], [-0.66, 10.28, 36.75], [-1.36, 12.23, 35.37], [-2.75, 10.76, 33.99], [-0.77, 10.22, 30.86], [-1.48, 12.18, 29.5], [-2.89, 10.71, 28.11], [1.51, 4.47, 48.46], [0.81, 6.41, 47.07], [-0.59, 4.94, 45.7], [1.41, 4.42, 42.63], [0.71, 6.37, 41.25], [-0.68, 4.9, 39.87], [1.41, 4.42, 36.75], [0.71, 6.37, 35.37], [-0.68, 4.9, 33.99], [1.29, 4.41, 30.93], [0.61, 6.33, 29.47], [-0.77, 4.83, 28.1], [-1.94, 3.49, 48.46], [-2.64, 5.44, 47.07], [3.56, 9.34, 45.7], [-2.04, 3.45, 42.63], [-2.74, 5.39, 41.25], [3.46, 9.3, 39.87], [-2.04, 3.45, 36.75], [-2.74, 5.39, 35.37], [3.46, 9.3, 33.99], [-2.16, 3.43, 30.89], [-2.85, 5.35, 29.46], [3.36, 9.23, 28.08], [2.2, 7.89, 48.46], [1.5, 9.83, 47.07], [0.1, 8.36, 45.7], [2.1, 7.84, 42.63], [1.4, 9.79, 41.25], [0.01, 8.32, 39.87], [2.1, 7.84, 36.75], [1.4, 9.79, 35.37], [0.01, 8.32, 33.99], [1.99, 7.81, 30.86], [1.29, 9.74, 29.47], [-0.1, 8.27, 28.08], [0.82, 1.05, 48.46], [0.12, 2.99, 47.07], [6.32, 6.89, 45.7], [0.72, 1.01, 42.63], [0.02, 2.95, 41.25], [6.23, 6.85, 39.87], [0.72, 1.01, 36.75], [0.02, 2.95, 35.37], [6.23, 6.85, 33.99], [0.63, 0.95, 30.94], [-0.08, 2.91, 29.57], [6.14, 6.8, 28.21], [4.96, 5.45, 48.46], [4.26, 7.39, 47.07], [2.87, 5.92, 45.7], [4.86, 5.4, 42.63], [4.16, 7.35, 41.25], [2.77, 5.88, 39.87], [4.86, 5.4, 36.75], [4.16, 7.35, 35.37], [2.77, 5.88, 33.99], [4.76, 5.36, 30.95], [4.07, 7.3, 29.52], [2.7, 5.8, 28.16]], "largest_force_eV_per_A": 0.02}, "run_times": ["structure search with the learned potential PET-MAD and D3 (252 atoms): 259 s on 16 vCPUs (Intel Xeon).", "r²SCAN+rVV10 potentials and edges of a bulk crystal in our DFT code, 2 runs (2 to 3 atoms): 4 s each on 16 vCPUs (AMD EPYC).", "HSE06 band edges of a bulk crystal in our DFT code, 2 runs (2 to 3 atoms): 5 to 9 s each on 16 vCPUs (AMD EPYC, Intel Xeon).", "r²SCAN+rVV10 relaxation of a slab in our DFT code, 3 runs (120 to 252 atoms): 50 to 386 s each on 16 vCPUs (AMD EPYC).", "r²SCAN+rVV10 single point of a slab in our DFT code, 3 runs (120 to 252 atoms): 47 to 200 s each on 16 vCPUs (AMD EPYC)."]}